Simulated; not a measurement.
{"material": "Fm-3m CaF₂(110) on R-3 ZnPtF₆(01-12)", "family": "junctions of semiconductors and insulators", "design": {"substrate": "ZnPtF6", "film": "CaF2", "fit": 1}, "method": "One abrupt interface between two stoichiometric slabs in vacuum, at 0 K, with the film strained to the substrate. Indices are on the axes of each space group's standard setting. Each crystal was relaxed beforehand in r²SCAN+rVV10 in VASP. The learned potential PET-MAD ranked its faces and endings, and with D3 chose the arrangement, and but for magnetic metals and some other magnets set the film's thinning and inner displacements and each slab's far face, which DFT holds as they are. r²SCAN+rVV10 in our DFT code (PAW, 480 eV, dipole correction) relaxed up to 6 Å on each side of the interface, and the same atoms of each slab alone, for up to three pairs of endings. The values are those of the pair with the highest work of separation less the cost of its two cuts, which is the potential's less what the bare slabs gain in DFT. Band edges are those of the unstrained bulk crystals in HSE06, plus any spin–orbit shift from r²SCAN in VASP, lined up by the atoms' potentials in each slab's middle, and followed to the interface along any field there.", "check_against_measurements": {"summary": "The valence offsets were compared with published measurements on 103 pairs, whatever face was measured, and the conduction offsets on 40, many of them derived from measured gaps. They were 0.91 and 0.93 eV off (root mean square). Half of the valence offsets were within 0.38 eV, but 19 missed by over 1 eV, and the worst by 3.9 eV. Sorted afterwards, those with a face that is said to be made neutral by a partly filled plane, or with a warning of a field, did no better than predicting no change, and those with a gap of over 6 eV were about 1.2 eV off. The work and the dipole are unchecked. About a fifth of the library was added after this comparison: most of its magnets, ordered alloys and semimetals, every crystal of over 24 atoms, and those with Pr, Nd or a noble gas.", "properties": {"valence offset": {"bar": "missed, with a mean error in a change of 0.92 eV, against a bar of 0.35 and 1.76 for predicting no change", "least_change_taken_as_resolved": "0.95 eV"}, "conduction offset": {"bar": "missed, with a mean error in a change of 0.70 eV, against a bar of 0.35 and 1.42 for predicting no change", "least_change_taken_as_resolved": "0.95 eV"}}}, "known_limit": "Our DFT code often warns that a k-mesh, which is shifted off Γ, lacks the crystal's symmetry. For 107 bulk crystals with that warning, the HSE06 gaps were within 0.1 eV of VASP's. Its effect on the slabs is untested.", "warnings": ["Nothing tests how far the two crystals would react in time, or whether this interface could be grown. Other faces, endings or oxygen contents can give very different values."], "caution": "Some of these results are doubtful; see the notes after them.", "substrate": {"formula": "ZnPtF6", "space_group": "R-3", "lattice_lengths_A": [4.885, 4.885, 13.763], "face": "(01-12)", "cells_in_the_ending": 1, "outer_planes_before_relaxing": "F, F₂ at 1.2 Å, ZnPt at 1.8 Å, F₂ at 2.4 Å (the cut goes through a plane of F₂, and leaves it partly filled, with F)", "on_the_relaxed_bare_face": "each element's outermost atom lies at a depth of 0.0 Å for F, 1.7 Å for Pt and 1.9 Å for Zn", "hse06_gap_eV": 4.27, "r2scan_rvv10_gap_without_spin_orbit_coupling_eV": 2.73, "spin_orbit_coupling_included": true, "bare_ionisation_energy_eV": 10.17, "bare_electron_affinity_eV": 5.9}, "film": {"formula": "CaF2", "space_group": "Fm-3m", "lattice_lengths_A": [5.427, 5.427, 5.427], "face": "(110)", "cells_in_the_ending": 1, "outer_planes_before_relaxing": "CaF₂, CaF₂ at 1.9 Å", "on_the_relaxed_bare_face": "each element's outermost atom lies at a depth of 0.0 Å for F and 0.2 Å for Ca", "note": "The lattice lengths are the unstrained crystal's, and the bare levels the strained film's.", "hse06_gap_eV": 9.49, "r2scan_rvv10_gap_without_spin_orbit_coupling_eV": 7.94, "spin_orbit_coupling_included": false, "bare_ionisation_energy_eV": 8.88, "bare_electron_affinity_eV": -0.61}, "fit": "4 cells of CaF₂(110) on 3 of ZnPtF₆(01-12), with [001] along [01-1-1], in 78.9 Å² and 240 atoms; the film is strained by −0.8% and −4.5% in the plane and +2.8% along its normal", "values": {"valence_offset_eV": 1.31, "conduction_offset_eV": 6.53, "work_of_separation_J_per_m2": 0.28, "shortest_distance_across_A": 2.37, "interface_dipole_eV": 0.02, "alignment": "staggered (type II), with the lower conduction edge in ZnPtF₆ and the higher valence edge in CaF₂"}, "standard_errors": {}, "definitions": {"valence_offset_eV": "The film's valence edge less the substrate's.", "conduction_offset_eV": "The film's conduction edge less the substrate's.", "work_of_separation_J_per_m2": "The energy to part the interface into two relaxed slabs, with the film still strained.", "shortest_distance_across_A": "The shortest distance between an atom of the substrate and one of the film.", "interface_dipole_eV": "How far joining raises the film's levels against the substrate's, from where a common vacuum level puts them."}, "search": ["the learned potential PET-MAD, with D3's dispersion, relaxed 32 placings, and has a work of separation of 0.46 J/m² for this one", "ZnPtF₆ ends, before relaxing and in one cell of its face, in F, F₂ at 1.2 Å, ZnPt at 1.8 Å, F₂ at 2.4 Å (the cut goes through a plane of F₂, and leaves it partly filled, with F)", "CaF₂ ends, before relaxing and in one cell of its face, in CaF₂, CaF₂ at 1.9 Å"], "other_endings": [], "bonding": "shortest distance across 2.37 Å (Ca–F, the film's atom first); contacts within 1.17 times their covalent radii and 0.7 Å of both atoms' shortest: Ca–F 3.8 per nm² at 2.37–2.60 Å", "structure": {"cell_A": [[0.0, 5.385, 0.0], [-14.654, 0.0, 0.0], [0.0, 0.0, 51.2]], "symbols": "F F F Zn Pt F F F F F F Zn Pt F F F F F F Zn Pt F F F F F F Zn Pt F F F F F F Zn Pt F F F F F F Zn Pt F F F F F F Zn Pt F F F F F F Zn Pt F F F F F F Zn Pt F F F F F F Zn Pt F F F F F F Zn Pt F F F F F F Zn Pt F F F F F F Zn Pt F F F F F F Zn Pt F F F F F F Zn Pt F F F Ca F F Ca F F Ca F F Ca F F Ca F F Ca F F Ca F F Ca F F Ca F F Ca F F Ca F F Ca F F Ca F F Ca F F Ca F F Ca F F Ca F F Ca F F Ca F F Ca F F Ca F F Ca F F Ca F F Ca F F Ca F F Ca F F Ca F F Ca F F Ca F F Ca F F Ca F F Ca F F Ca F F Ca F F Ca F F Ca F F Ca F F Ca F F Ca F F Ca F F", "substrate_atoms": 120, "positions_from_the_learned_potential_A": [[-6.6, 4.91, 6.62], [-8.9, 0.3, 7.79], [-8.19, 3.0, 7.77], [-9.69, 1.94, 8.53], [-7.33, 4.66, 8.34], [-6.49, 0.95, 8.9], [-5.76, 3.64, 8.87], [-8.09, 4.38, 10.17], [-8.92, 1.69, 10.32], [-6.44, 2.42, 11.44], [-5.68, 5.15, 11.46], [-7.34, 4.13, 12.02], [-9.76, 1.43, 12.06], [-8.97, 3.12, 12.62], [-8.18, 0.46, 12.63], [-5.68, 1.19, 13.81], [-6.54, 3.89, 13.88], [-8.92, 4.62, 15.05], [-8.12, 1.96, 15.07], [-9.77, 0.95, 15.65], [-7.33, 3.65, 15.65], [-6.53, 5.33, 16.22], [-5.74, 2.68, 16.24], [-8.12, 3.4, 17.41], [-8.98, 0.72, 17.48], [-6.47, 1.45, 18.66], [-5.68, 4.18, 18.67], [-7.31, 3.16, 19.26], [-9.77, 0.47, 19.23], [-8.95, 2.14, 19.84], [-8.2, 4.87, 19.85], [-5.72, 0.22, 20.99], [-6.52, 2.89, 21.16], [-8.9, 3.63, 22.36], [-8.16, 0.91, 22.37], [-9.85, 5.31, 22.74], [-7.34, 2.6, 22.93], [-6.48, 4.26, 23.54], [-5.79, 1.58, 23.59], [-8.22, 2.33, 24.62], [-1.72, 4.91, 6.62], [-4.01, 0.3, 7.79], [-3.3, 3.0, 7.77], [-4.81, 1.94, 8.53], [-2.44, 4.66, 8.34], [-1.6, 0.95, 8.9], [-0.87, 3.64, 8.87], [-3.21, 4.38, 10.17], [-4.04, 1.69, 10.32], [-1.56, 2.42, 11.44], [-0.8, 5.15, 11.46], [-2.45, 4.13, 12.02], [-4.88, 1.43, 12.06], [-4.09, 3.12, 12.62], [-3.3, 0.46, 12.63], [-0.79, 1.19, 13.81], [-1.65, 3.89, 13.88], [-4.03, 4.62, 15.05], [-3.24, 1.96, 15.07], [-4.88, 0.95, 15.65], [-2.44, 3.65, 15.65], [-1.64, 5.33, 16.22], [-0.85, 2.68, 16.24], [-3.23, 3.4, 17.41], [-4.09, 0.72, 17.48], [-1.59, 1.45, 18.66], [-0.8, 4.18, 18.67], [-2.44, 3.17, 19.25], [-4.89, 0.47, 19.24], [-4.08, 2.14, 19.84], [-3.33, 4.88, 19.87], [-0.84, 0.22, 20.99], [-1.7, 2.94, 21.12], [-4.01, 3.64, 22.52], [-3.28, 0.95, 22.42], [-4.97, 5.34, 22.77], [-2.39, 2.62, 22.94], [-1.52, 4.26, 23.55], [-0.81, 1.59, 23.47], [-3.02, 2.29, 24.72], [-11.49, 4.91, 6.62], [-13.78, 0.3, 7.79], [-13.07, 3.0, 7.77], [-14.57, 1.94, 8.53], [-12.21, 4.66, 8.34], [-11.37, 0.95, 8.9], [-10.64, 3.64, 8.87], [-12.98, 4.38, 10.17], [-13.81, 1.69, 10.32], [-11.33, 2.42, 11.44], [-10.57, 5.15, 11.46], [-12.22, 4.13, 12.02], [-14.65, 1.43, 12.06], [-13.86, 3.12, 12.62], [-13.06, 0.46, 12.63], [-10.56, 1.19, 13.81], [-11.42, 3.89, 13.88], [-13.8, 4.62, 15.05], [-13.01, 1.96, 15.07], [-14.65, 0.95, 15.65], [-12.21, 3.65, 15.65], [-11.41, 5.33, 16.22], [-10.62, 2.68, 16.24], [-13.0, 3.4, 17.41], [-13.86, 0.72, 17.48], [-11.36, 1.45, 18.66], [-10.57, 4.18, 18.67], [-12.21, 3.17, 19.25], [-0.0, 0.47, 19.24], [-13.84, 2.14, 19.84], [-13.09, 4.87, 19.85], [-10.62, 0.22, 20.98], [-11.41, 2.93, 21.11], [-13.77, 3.62, 22.38], [-13.01, 0.91, 22.32], [-0.03, 5.32, 22.75], [-12.19, 2.59, 22.89], [-11.35, 4.25, 23.52], [-10.62, 1.58, 23.47], [-12.99, 2.26, 24.59], [-10.91, 5.02, 44.38], [-9.08, 0.95, 44.57], [-9.08, 3.7, 44.58], [-9.08, 2.32, 42.66], [-10.92, 3.7, 42.55], [-10.91, 0.95, 42.55], [-10.92, 5.02, 40.58], [-9.08, 1.01, 40.61], [-9.08, 3.64, 40.61], [-9.08, 2.32, 38.63], [-10.92, 3.7, 38.63], [-10.92, 0.95, 38.63], [-10.92, 5.02, 36.66], [-9.08, 1.01, 36.66], [-9.08, 3.64, 36.66], [-9.08, 2.32, 34.69], [-10.92, 3.7, 34.69], [-10.92, 0.95, 34.69], [-10.92, 5.02, 32.71], [-9.08, 1.01, 32.71], [-9.08, 3.64, 32.71], [-9.09, 2.33, 30.72], [-10.92, 3.71, 30.75], [-10.92, 0.94, 30.75], [-10.91, 5.02, 28.63], [-9.09, 1.02, 28.79], [-9.09, 3.64, 28.79], [-9.05, 2.33, 26.87], [-10.89, 3.65, 26.77], [-10.89, 1.0, 26.76], [-14.58, 5.02, 44.38], [-12.75, 0.95, 44.57], [-12.75, 3.7, 44.58], [-12.75, 2.32, 42.66], [-14.58, 3.7, 42.55], [-14.58, 0.95, 42.55], [-14.58, 5.02, 40.58], [-12.75, 1.01, 40.61], [-12.75, 3.64, 40.61], [-12.75, 2.32, 38.63], [-14.58, 3.7, 38.63], [-14.58, 0.95, 38.63], [-14.58, 5.02, 36.66], [-12.75, 1.01, 36.66], [-12.75, 3.64, 36.66], [-12.75, 2.32, 34.69], [-14.58, 3.7, 34.69], [-14.58, 0.95, 34.69], [-14.58, 5.02, 32.71], [-12.75, 1.01, 32.71], [-12.75, 3.64, 32.71], [-12.75, 2.33, 30.71], [-14.57, 3.71, 30.75], [-14.57, 0.94, 30.75], [-14.58, 5.02, 28.63], [-12.74, 1.01, 28.77], [-12.75, 3.65, 28.78], [-12.74, 2.33, 26.89], [-14.6, 3.65, 26.76], [-14.6, 1.0, 26.76], [-3.59, 5.02, 44.38], [-1.76, 0.95, 44.57], [-1.76, 3.7, 44.58], [-1.76, 2.32, 42.66], [-3.59, 3.7, 42.55], [-3.59, 0.95, 42.55], [-3.59, 5.02, 40.58], [-1.76, 1.01, 40.61], [-1.76, 3.64, 40.61], [-1.76, 2.32, 38.63], [-3.59, 3.7, 38.63], [-3.59, 0.95, 38.63], [-3.59, 5.02, 36.66], [-1.76, 1.01, 36.66], [-1.76, 3.64, 36.66], [-1.76, 2.32, 34.69], [-3.59, 3.7, 34.69], [-3.59, 0.95, 34.69], [-3.59, 5.02, 32.71], [-1.76, 1.01, 32.71], [-1.76, 3.64, 32.71], [-1.75, 2.32, 30.72], [-3.58, 3.7, 30.77], [-3.58, 0.94, 30.77], [-3.59, 5.01, 28.71], [-1.75, 1.02, 28.79], [-1.74, 3.63, 28.79], [-1.79, 2.32, 26.87], [-3.62, 3.65, 26.89], [-3.62, 0.97, 26.85], [-7.25, 5.02, 44.38], [-5.42, 0.95, 44.57], [-5.42, 3.7, 44.58], [-5.42, 2.32, 42.66], [-7.25, 3.7, 42.55], [-7.25, 0.95, 42.55], [-7.25, 5.02, 40.58], [-5.42, 1.01, 40.61], [-5.42, 3.64, 40.61], [-5.42, 2.32, 38.63], [-7.25, 3.7, 38.63], [-7.25, 0.95, 38.63], [-7.25, 5.02, 36.66], [-5.42, 1.01, 36.66], [-5.42, 3.64, 36.66], [-5.42, 2.32, 34.69], [-7.25, 3.7, 34.69], [-7.25, 0.95, 34.69], [-7.25, 5.02, 32.71], [-5.42, 1.01, 32.71], [-5.42, 3.64, 32.71], [-5.42, 2.32, 30.74], [-7.26, 3.7, 30.77], [-7.26, 0.94, 30.77], [-7.25, 5.02, 28.7], [-5.42, 1.01, 28.84], [-5.42, 3.64, 28.85], [-5.41, 2.32, 26.96], [-7.21, 3.66, 26.87], [-7.22, 0.99, 26.86]], "relaxed_positions_A": [[-6.6, 4.91, 6.62], [-8.9, 0.3, 7.79], [-8.19, 3.0, 7.77], [-9.69, 1.94, 8.53], [-7.33, 4.66, 8.34], [-6.49, 0.95, 8.9], [-5.76, 3.64, 8.87], [-8.09, 4.38, 10.17], [-8.92, 1.69, 10.32], [-6.44, 2.42, 11.44], [-5.68, 5.15, 11.46], [-7.34, 4.13, 12.02], [-9.76, 1.43, 12.06], [-8.97, 3.12, 12.62], [-8.18, 0.46, 12.63], [-5.68, 1.19, 13.81], [-6.54, 3.89, 13.88], [-8.92, 4.62, 15.05], [-8.12, 1.96, 15.07], [-9.77, 0.95, 15.65], [-7.33, 3.65, 15.65], [-6.53, 5.33, 16.22], [-5.74, 2.68, 16.24], [-8.12, 3.4, 17.41], [-8.98, 0.72, 17.48], [-6.47, 1.45, 18.66], [-5.68, 4.18, 18.67], [-7.31, 3.16, 19.28], [-9.78, 0.47, 19.23], [-8.97, 2.14, 19.81], [-8.2, 4.88, 19.83], [-5.7, 0.22, 20.99], [-6.54, 2.92, 21.12], [-8.91, 3.66, 22.33], [-8.2, 0.95, 22.33], [-9.86, 5.33, 22.79], [-7.37, 2.62, 22.9], [-6.51, 4.27, 23.49], [-5.82, 1.59, 23.52], [-8.24, 2.34, 24.56], [-1.72, 4.91, 6.62], [-4.01, 0.3, 7.79], [-3.3, 3.0, 7.77], [-4.81, 1.94, 8.53], [-2.44, 4.66, 8.34], [-1.6, 0.95, 8.9], [-0.87, 3.64, 8.87], [-3.21, 4.38, 10.17], [-4.04, 1.69, 10.32], [-1.56, 2.42, 11.44], [-0.8, 5.15, 11.46], [-2.45, 4.13, 12.02], [-4.88, 1.43, 12.06], [-4.09, 3.12, 12.62], [-3.3, 0.46, 12.63], [-0.79, 1.19, 13.81], [-1.65, 3.89, 13.88], [-4.03, 4.62, 15.05], [-3.24, 1.96, 15.07], [-4.88, 0.95, 15.65], [-2.44, 3.65, 15.65], [-1.64, 5.33, 16.22], [-0.85, 2.68, 16.24], [-3.23, 3.4, 17.41], [-4.09, 0.72, 17.48], [-1.59, 1.45, 18.66], [-0.8, 4.18, 18.67], [-2.44, 3.17, 19.26], [-4.89, 0.47, 19.24], [-4.09, 2.15, 19.82], [-3.33, 4.88, 19.84], [-0.82, 0.22, 20.98], [-1.69, 2.95, 21.09], [-4.02, 3.65, 22.46], [-3.3, 0.96, 22.38], [-4.97, 5.34, 22.81], [-2.42, 2.62, 22.91], [-1.55, 4.27, 23.51], [-0.84, 1.61, 23.44], [-3.07, 2.29, 24.65], [-11.49, 4.91, 6.62], [-13.78, 0.3, 7.79], [-13.07, 3.0, 7.77], [-14.57, 1.94, 8.53], [-12.21, 4.66, 8.34], [-11.37, 0.95, 8.9], [-10.64, 3.64, 8.87], [-12.98, 4.38, 10.17], [-13.81, 1.69, 10.32], [-11.33, 2.42, 11.44], [-10.57, 5.15, 11.46], [-12.22, 4.13, 12.02], [-14.65, 1.43, 12.06], [-13.86, 3.12, 12.62], [-13.06, 0.46, 12.63], [-10.56, 1.19, 13.81], [-11.42, 3.89, 13.88], [-13.8, 4.62, 15.05], [-13.01, 1.96, 15.07], [-14.65, 0.95, 15.65], [-12.21, 3.65, 15.65], [-11.41, 5.33, 16.22], [-10.62, 2.68, 16.24], [-13.0, 3.4, 17.41], [-13.86, 0.72, 17.48], [-11.36, 1.45, 18.66], [-10.57, 4.18, 18.67], [-12.21, 3.16, 19.27], [-0.01, 0.47, 19.23], [-13.86, 2.15, 19.82], [-13.09, 4.88, 19.83], [-10.6, 0.22, 20.97], [-11.42, 2.93, 21.09], [-13.78, 3.65, 22.33], [-13.04, 0.94, 22.31], [-0.04, 5.33, 22.8], [-12.22, 2.62, 22.88], [-11.38, 4.27, 23.48], [-10.66, 1.61, 23.46], [-13.03, 2.32, 24.56], [-10.91, 5.02, 44.35], [-9.08, 0.95, 44.54], [-9.08, 3.71, 44.55], [-9.08, 2.33, 42.62], [-10.91, 3.7, 42.52], [-10.91, 0.96, 42.52], [-10.92, 5.02, 40.55], [-9.08, 1.02, 40.58], [-9.08, 3.64, 40.58], [-9.08, 2.33, 38.6], [-10.92, 3.71, 38.6], [-10.92, 0.95, 38.6], [-10.92, 5.02, 36.62], [-9.08, 1.02, 36.62], [-9.08, 3.64, 36.62], [-9.08, 2.33, 34.65], [-10.92, 3.71, 34.65], [-10.92, 0.95, 34.65], [-10.92, 5.02, 32.68], [-9.08, 1.02, 32.68], [-9.08, 3.64, 32.68], [-9.09, 2.33, 30.74], [-10.92, 3.71, 30.7], [-10.92, 0.95, 30.69], [-10.91, 5.03, 28.65], [-9.09, 1.02, 28.76], [-9.09, 3.65, 28.76], [-9.06, 2.34, 26.91], [-10.9, 3.65, 26.7], [-10.89, 1.01, 26.7], [-14.58, 5.02, 44.35], [-12.75, 0.95, 44.54], [-12.75, 3.71, 44.55], [-12.75, 2.33, 42.62], [-14.58, 3.7, 42.52], [-14.58, 0.96, 42.52], [-14.58, 5.02, 40.55], [-12.75, 1.02, 40.58], [-12.75, 3.64, 40.58], [-12.75, 2.33, 38.6], [-14.58, 3.71, 38.6], [-14.58, 0.95, 38.6], [-14.58, 5.02, 36.62], [-12.75, 1.02, 36.62], [-12.75, 3.64, 36.62], [-12.75, 2.33, 34.65], [-14.58, 3.71, 34.65], [-14.58, 0.95, 34.65], [-14.58, 5.02, 32.68], [-12.75, 1.02, 32.68], [-12.75, 3.64, 32.68], [-12.75, 2.33, 30.73], [-14.57, 3.71, 30.7], [-14.57, 0.95, 30.7], [-14.58, 5.02, 28.65], [-12.75, 1.01, 28.74], [-12.75, 3.65, 28.74], [-12.74, 2.33, 26.91], [-14.61, 3.65, 26.72], [-14.6, 1.01, 26.7], [-3.59, 5.02, 44.35], [-1.75, 0.95, 44.54], [-1.76, 3.71, 44.55], [-1.76, 2.33, 42.62], [-3.59, 3.7, 42.52], [-3.59, 0.96, 42.52], [-3.59, 5.02, 40.55], [-1.76, 1.02, 40.58], [-1.76, 3.64, 40.58], [-1.76, 2.33, 38.6], [-3.59, 3.71, 38.6], [-3.59, 0.95, 38.6], [-3.59, 5.02, 36.62], [-1.76, 1.02, 36.62], [-1.76, 3.64, 36.62], [-1.76, 2.33, 34.65], [-3.59, 3.71, 34.65], [-3.59, 0.95, 34.65], [-3.59, 5.02, 32.68], [-1.76, 1.02, 32.68], [-1.76, 3.64, 32.68], [-1.75, 2.33, 30.74], [-3.58, 3.71, 30.72], [-3.58, 0.96, 30.72], [-3.59, 5.03, 28.72], [-1.75, 1.01, 28.76], [-1.76, 3.65, 28.76], [-1.79, 2.34, 26.91], [-3.63, 3.68, 26.81], [-3.63, 1.0, 26.81], [-7.25, 5.02, 44.35], [-5.42, 0.95, 44.54], [-5.42, 3.71, 44.55], [-5.42, 2.33, 42.62], [-7.25, 3.7, 42.52], [-7.25, 0.96, 42.52], [-7.25, 5.02, 40.55], [-5.42, 1.02, 40.58], [-5.42, 3.64, 40.58], [-5.42, 2.33, 38.6], [-7.25, 3.71, 38.6], [-7.25, 0.95, 38.6], [-7.25, 5.02, 36.62], [-5.42, 1.02, 36.62], [-5.42, 3.64, 36.62], [-5.42, 2.33, 34.65], [-7.25, 3.71, 34.65], [-7.25, 0.95, 34.65], [-7.25, 5.02, 32.68], [-5.42, 1.02, 32.68], [-5.42, 3.64, 32.68], [-5.42, 2.33, 30.76], [-7.26, 3.71, 30.72], [-7.26, 0.95, 30.72], [-7.25, 5.03, 28.7], [-5.42, 1.01, 28.82], [-5.42, 3.66, 28.82], [-5.42, 2.34, 27.0], [-7.22, 3.67, 26.79], [-7.22, 1.0, 26.79]], "largest_force_eV_per_A": 0.079}, "notes_on_the_results": {"warnings": ["ZnPtF₆'s bare levels, and so the dipole, are those of its partly filled plane, and may be far from a real surface's. So may the line-up, where the crystals hardly bond.", "In the slab of CaF₂, the elements' potentials have shifted from the bulk's by amounts that differ by 0.25 eV, and their mean places its edges."]}, "run_times": ["structure search with the learned potential PET-MAD and D3 (240 atoms): 845 s on 16 vCPUs (AMD EPYC).", "r²SCAN+rVV10 potentials and edges of a bulk crystal in our DFT code, 2 runs (3 to 8 atoms): 7 to 9 s each on 16 vCPUs (AMD EPYC, Intel Xeon).", "HSE06 band edges of a bulk crystal in our DFT code, 2 runs (3 to 8 atoms): 5 to 16 s each on 16 vCPUs (Intel Xeon).", "r²SCAN+rVV10 relaxation of a slab in our DFT code, 3 runs (120 to 240 atoms): 137 to 1,684 s each on 16 vCPUs (Intel Xeon).", "r²SCAN+rVV10 single point of a slab in our DFT code, 3 runs (120 to 240 atoms): 72 to 650 s each on 16 vCPUs (Intel Xeon)."]}